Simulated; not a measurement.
{"property": "how strain changes a point defect's energies", "host": "zinc-blende ZnS", "formula": "ZnS", "defect": "Pb on a site of Zn", "symbol": "Pb_Zn", "method": "Plane-wave PAW DFT, in a supercell of 256 sites with one k-point away from Γ, Gaussian smearing of 0.01 eV and no symmetry, at 0 K and without vibrations, dispersion or spin–orbit coupling. Each charge starts from its own lowest site, structure and spin, which a search of many sites, rebonded shapes and random moves had found in r²SCAN and HSE06, without strain. HSE06 relaxed the atoms to 0.005 eV/Å without strain, and to 0.01 at each strain of the series. DD-r²SCAN and r²SCAN each moved the atoms again, without strain. Each method has its own lattice and elastic constants, and its cutoff's middle is 390 eV in HSE06, 450 eV in DD-r²SCAN and 450 eV in r²SCAN. DD-r²SCAN is a dielectric-dependent global hybrid on r²SCAN, whose 18.4% of exact exchange is the inverse of r²SCAN's optical permittivity. G₀W₀ gives only the slope of the host's gap, on r²SCAN's orbitals and lattice and among 6×6×6 k-points. Each relaxed cell was searched for lower electronic states, with an open shell's net spin held. A strained one starts from the unstrained structure and magnetic order, so another form may come lower under strain. Dipoles come from the stress less the perfect supercell's, averaged over the defect's own symmetry. Charged formation energies have Kumagai and Oba's correction, with r²SCAN's static permittivity and its slope in the strain. Their dipoles take the band edge's own slope, in place of the program's estimated offset.", "known_error": "Against measurements, and as a share of their mean size, HSE06 missed the volumes of 12 dopants in Si, Ge, GaAs and diamond by 20% on average, the pressure shifts of 16 levels in Si, Ge, GaAs and InP by 19%, and the traceless dipoles of 6 defects in Si and diamond by 26%, with every clear sign right. Most of those levels' shifts are largely the band's own. No other host was checked, and so no oxide or nitride.", "definitions": "Strain and stress are positive in tension. The conventional cell's a lies along x and its b in the plane of x and y, and tensors are listed as xx, yy, zz, yz, xz and xy. The elastic dipole is minus the formation energy's slope in the strain, with the atoms' chemical potentials fixed. The relaxation volume is that energy's slope in the pressure, where 1 Å³ is 6.24 meV/GPa. It's the crystal's change of volume at a fixed number of sites. An atom's listed neighbours are only its nearest, and may leave out bonds that are over about a tenth longer. A charged defect's values depend on where its electrons go, and have the Fermi level tied to the valence band's top unless they name the conduction band. Where a strain splits either edge, dipoles and slopes take its mean, while the series takes the highest valence state and the lowest conduction one. Under biaxial strain the crystal is a film on the named plane with a free face, and under uniaxial stress a bar along the named direction with free sides, both by linear elasticity.", "notes": [], "host_crystal": {"space_group": "F-43m", "a_b_c_Å": {"HSE06": [5.425, 5.425, 5.425], "DD-r²SCAN": [5.393, 5.393, 5.393], "r²SCAN": [5.39, 5.39, 5.39]}, "volume_per_atom_Å3": {"HSE06": 19.96, "DD-r²SCAN": 19.61, "r²SCAN": 19.58}, "bulk_modulus_GPa": {"HSE06": 75, "DD-r²SCAN": 80, "r²SCAN": 79}, "elastic_constants_in_HSE06_GPa": {"C11": 103, "C12": 61, "C44": 48}, "band_gap_eV": {"HSE06": 3.28, "DD-r²SCAN": 3.93, "r²SCAN": 2.71}, "gap_under_pressure_meV_per_GPa": {"HSE06": 63.2, "DD-r²SCAN": 61.6, "r²SCAN": 58.5, "G₀W₀": 63.8}, "dipole_to_add_per_unit_charge_for_the_conduction_band_in_HSE06_eV": [4.7, 4.7, 4.7, 0.0, 0.0, 0.0]}, "states": [{"charge": 2, "net_spin_μB": 0, "structure_in_HSE06": {"point_group_within_0.04_Å": "-43m", "in_words": "One Pb has 4 S at 2.50 Å, and lies on a site of Zn, which in the perfect crystal has 4 neighbours at a mean 2.35 Å.", "nearest_atoms_Å": ["Pb 0.00 0.00 0.00", "S 1.44 1.44 1.44", "S 1.44 -1.44 -1.44", "S -1.44 1.44 -1.44", "S -1.44 -1.44 1.44"]}, "Bader_charges_and_volumes_in_HSE06": "Pb +1.28 e and 22.4 Å³; the perfect host's S -0.98 e and 26.7 Å³; the perfect host's Zn +0.98 e and 13.2 Å³", "elastic_dipole_eV": {"HSE06": [10.5, 10.5, 10.5, 0.0, 0.0, 0.0], "DD-r²SCAN": [11.1, 11.1, 11.1, 0.0, 0.0, 0.0], "r²SCAN": [11.6, 11.6, 11.6, 0.0, 0.0, 0.0]}, "relaxation_volume_Å3": {"HSE06": 22.5, "DD-r²SCAN": 22.2, "r²SCAN": 23.5}, "relaxation_volume_with_the_Fermi_level_at_the_conduction_band_Å3": {"HSE06": 42.8, "DD-r²SCAN": 42.0, "r²SCAN": 42.3}, "slopes_of_the_formation_energy": {"meV_per_%_of_biaxial_strain": {"(0 0 1)": {"HSE06": -87, "DD-r²SCAN": -89, "r²SCAN": -93}}, "meV_per_%_of_strain_under_uniaxial_stress": {"[1 1 0]": {"HSE06": -44, "DD-r²SCAN": -45, "r²SCAN": -48}}}}, {"charge": 1, "net_spin_μB": 1, "structure_in_HSE06": {"point_group_within_0.04_Å": "-43m", "in_words": "One Pb has 4 S at 2.63 Å, and lies on a site of Zn, which in the perfect crystal has 4 neighbours at a mean 2.35 Å. The largest moments, in μB, are 0.18 on S, 0.18 on S, 0.18 on S and 0.18 on S.", "nearest_atoms_Å": ["Pb 0.00 0.00 0.00", "S 1.52 -1.52 -1.52", "S -1.52 -1.52 1.52", "S -1.52 1.52 -1.52", "S 1.52 1.52 1.52"]}, "Bader_charges_and_volumes_in_HSE06": "Pb +1.13 e and 24.9 Å³", "elastic_dipole_eV": {"HSE06": [10.3, 10.3, 10.3, 0.0, 0.0, 0.0], "DD-r²SCAN": [11.0, 11.0, 11.0, 0.0, 0.0, 0.0], "r²SCAN": [11.2, 11.2, 11.2, 0.0, 0.0, 0.0]}, "relaxation_volume_Å3": {"HSE06": 22.1, "DD-r²SCAN": 22.0, "r²SCAN": 22.9}, "relaxation_volume_with_the_Fermi_level_at_the_conduction_band_Å3": {"HSE06": 32.2, "DD-r²SCAN": 31.8, "r²SCAN": 32.2}, "slopes_of_the_formation_energy": {"meV_per_%_of_biaxial_strain": {"(0 0 1)": {"HSE06": -85, "DD-r²SCAN": -88, "r²SCAN": -90}}, "meV_per_%_of_strain_under_uniaxial_stress": {"[1 1 0]": {"HSE06": -43, "DD-r²SCAN": -45, "r²SCAN": -46}}}}, {"charge": 0, "net_spin_μB": 0, "structure_in_HSE06": {"point_group_within_0.04_Å": "-43m", "in_words": "One Pb has 4 S at 2.75 Å, and lies on a site of Zn, which in the perfect crystal has 4 neighbours at a mean 2.35 Å. The host's other largest moves are S by 0.40 Å, S by 0.40 Å, S by 0.39 Å and S by 0.39 Å.", "nearest_atoms_Å": ["Pb 0.00 0.00 0.00", "S 1.58 1.59 1.59", "S 1.58 -1.59 -1.59", "S -1.59 1.58 -1.58", "S -1.59 -1.59 1.58"]}, "Bader_charges_and_volumes_in_HSE06": "Pb +1.05 e and 26.7 Å³", "elastic_dipole_eV": {"HSE06": [11.3, 11.3, 11.3, 0.0, 0.0, 0.0], "DD-r²SCAN": [12.0, 12.0, 12.0, 0.0, 0.0, 0.0], "r²SCAN": [11.8, 11.8, 11.8, 0.0, 0.0, 0.0]}, "relaxation_volume_Å3": {"HSE06": 24.1, "DD-r²SCAN": 23.9, "r²SCAN": 24.1}, "slopes_of_the_formation_energy": {"meV_per_%_of_biaxial_strain": {"(0 0 1)": {"HSE06": -93, "DD-r²SCAN": -95, "r²SCAN": -95}}, "meV_per_%_of_strain_under_uniaxial_stress": {"[1 1 0]": {"HSE06": -47, "DD-r²SCAN": -49, "r²SCAN": -49}}}}], "levels": [{"transition": "(+2/+1)", "above_the_valence_band_eV": {"HSE06": 0.65, "DD-r²SCAN": 0.81, "r²SCAN": 0.11}, "growth_of_its_distance_from_the_valence_band_meV_per_GPa": {"HSE06": -3, "DD-r²SCAN": -2, "r²SCAN": -4}, "growth_of_its_distance_from_the_conduction_band_meV_per_GPa": {"HSE06": 66, "DD-r²SCAN": 63, "r²SCAN": 63}}, {"transition": "(+1/0)", "above_the_valence_band_eV": {"HSE06": 1.12, "DD-r²SCAN": 1.35, "r²SCAN": 0.68}, "growth_of_its_distance_from_the_valence_band_meV_per_GPa": {"HSE06": 13, "DD-r²SCAN": 12, "r²SCAN": 8}, "growth_of_its_distance_from_the_conduction_band_meV_per_GPa": {"HSE06": 50, "DD-r²SCAN": 50, "r²SCAN": 51}}], "agreement_of_the_methods": "Each of the defect's volumes and slopes has 3 methods. Of the 15 that aren't close to zero, they agree on every sign, and their range is a median 5% of the largest size. They agree on the order of the charges' volumes.", "series_in_HSE06": {"hydrostatic_pressure": {"volume_change_%": [-1.5, 0.0, 1.5], "pressure_GPa": [1.16, 0.0, -1.09], "band_gap_eV": [3.355, 3.284, 3.213], "charge_+2": {"change_in_formation_energy_meV": [161, 0, -156], "the_same_at_the_conduction_band_meV": [303, 0, -298], "mean_distance_from_Pb_to_its_4_nearest_S_Å": [2.492, 2.499, 2.507]}, "charge_+1": {"change_in_formation_energy_meV": [158, 0, -152], "the_same_at_the_conduction_band_meV": [229, 0, -223], "mean_distance_from_Pb_to_its_4_nearest_S_Å": [2.623, 2.633, 2.642]}, "charge_0": {"change_in_formation_energy_meV": [172, 0, -167], "mean_distance_from_Pb_to_its_4_nearest_S_Å": [2.736, 2.747, 2.757]}, "(+2/+1)_above_the_valence_band_eV": [0.644, 0.647, 0.651], "(+1/0)_above_the_valence_band_eV": [1.131, 1.116, 1.102]}, "biaxial_strain_on_(0 0 1)": {"strain_%": [-2.0, -1.0, 0.0, 1.0, 2.0], "stress_GPa": [-1.97, -0.95, 0.0, 0.9, 1.75], "volume_change_per_unit_strain": 0.82, "band_gap_eV": [3.3, 3.295, 3.284, 3.194, 3.108], "rise_of_the_valence_top_beyond_its_mean_slope_meV": [58, 27, 0, 50, 95], "what_spin–orbit_coupling_would_add_to_that_rise_meV": [-1, -1, 0, -14, -19], "charge_+2": {"change_in_formation_energy_meV": [285, 141, 0, 12, 12], "the_same_at_the_conduction_band_meV": [317, 163, 0, -168, -340], "mean_distance_from_Pb_to_its_4_nearest_S_Å": [2.491, 2.495, 2.499, 2.503, 2.507]}, "charge_+1": {"change_in_formation_energy_meV": [223, 111, 0, -36, -79], "the_same_at_the_conduction_band_meV": [239, 122, 0, -126, -255], "mean_distance_from_Pb_to_its_4_nearest_S_Å": [2.622, 2.627, 2.633, 2.638, 2.644]}, "charge_0": {"change_in_formation_energy_meV": [178, 91, 0, -95, -193], "mean_distance_from_Pb_to_its_4_nearest_S_Å": [2.736, 2.741, 2.747, 2.752, 2.758]}, "(+2/+1)_above_the_valence_band_eV": [0.585, 0.618, 0.647, 0.599, 0.555], "(+1/0)_above_the_valence_band_eV": [1.071, 1.096, 1.116, 1.058, 1.002]}, "uniaxial_stress_along_[1 1 0]": {"strain_%": [-1.0, 0.0, 1.0], "stress_GPa": [-0.96, 0.0, 0.93], "volume_change_per_unit_strain": 0.42, "band_gap_eV": [3.26, 3.284, 3.237], "rise_of_the_valence_top_beyond_its_mean_slope_meV": [42, 0, 25], "what_spin–orbit_coupling_would_add_to_that_rise_meV": [-13, 0, -5], "charge_+2": {"change_in_formation_energy_meV": [128, 0, 6], "the_same_at_the_conduction_band_meV": [79, 0, -88], "mean_distance_from_Pb_to_its_4_nearest_S_Å": [2.497, 2.499, 2.501]}, "charge_+1": {"change_in_formation_energy_meV": [84, 0, -20], "the_same_at_the_conduction_band_meV": [59, 0, -67], "mean_distance_from_Pb_to_its_4_nearest_S_Å": [2.63, 2.633, 2.635]}, "charge_0": {"change_in_formation_energy_meV": [43, 0, -51], "mean_distance_from_Pb_to_its_4_nearest_S_Å": [2.744, 2.747, 2.749]}, "(+2/+1)_above_the_valence_band_eV": [0.603, 0.647, 0.621], "(+1/0)_above_the_valence_band_eV": [1.076, 1.116, 1.084]}}, "run_times": ["HSE06 relaxation and search for lower states of the perfect supercell, in the DFT code (256 atoms): 50 s on one H200.", "HSE06 relaxation and search for lower states, in the DFT code, 3 runs (256 atoms): 58 to 93 s each on one H100.", "HSE06 relaxations and searches for lower states under strain of the perfect supercell, in the DFT code, 3 runs (256 atoms): 87 to 178 s each on one H200.", "HSE06 relaxations and searches for lower states under strain, in the DFT code, 3 runs (256 atoms): 377 to 407 s each on one H100.", "DD-r²SCAN relaxation and search for lower states of the perfect supercell, in the DFT code (256 atoms): 86 s on one H200.", "DD-r²SCAN relaxation and search for lower states, in the DFT code, 3 runs (256 atoms): 83 to 102 s each on one H100.", "r²SCAN relaxation and search for lower states of the perfect supercell, in the DFT code (256 atoms): 191 s on 32 vCPUs (AMD EPYC).", "r²SCAN relaxation and search for lower states, in the DFT code, 3 runs (256 atoms): 230 to 587 s each on 32 vCPUs (AMD EPYC 9755)."]}